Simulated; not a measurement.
{"material": "Fd-3m La₂Hf₂O₇(110) on P-42₁m BaTe₃(100)", "family": "junctions of semiconductors and insulators", "design": {"substrate": "BaTe3", "film": "La2Hf2O7", "fit": 1}, "method": "One abrupt interface between two stoichiometric slabs in vacuum, at 0 K, with the film strained to the substrate. Indices are on the axes of each space group's standard setting. Each crystal was relaxed beforehand in r²SCAN+rVV10 in VASP. The learned potential PET-MAD ranked its faces and endings, and with D3 chose the arrangement, and but for magnetic metals and some other magnets set the film's thinning and inner displacements and each slab's far face, which DFT holds as they are. r²SCAN+rVV10 in our DFT code (PAW, 480 eV, dipole correction) relaxed up to 6 Å on each side of the interface, and the same atoms of each slab alone, for up to three pairs of endings. The values are those of the pair with the highest work of separation less the cost of its two cuts, which is the potential's less what the bare slabs gain in DFT. Band edges are those of the unstrained bulk crystals in HSE06, plus any spin–orbit shift from r²SCAN in VASP, lined up by the atoms' potentials in each slab's middle, and followed to the interface along any field there.", "check_against_measurements": {"summary": "The valence offsets were compared with published measurements on 103 pairs, whatever face was measured, and the conduction offsets on 40, many of them derived from measured gaps. They were 0.91 and 0.93 eV off (root mean square). Half of the valence offsets were within 0.38 eV, but 19 missed by over 1 eV, and the worst by 3.9 eV. Sorted afterwards, those with a face that is said to be made neutral by a partly filled plane, or with a warning of a field, did no better than predicting no change, and those with a gap of over 6 eV were about 1.2 eV off. The work and the dipole are unchecked. About a fifth of the library was added after this comparison: most of its magnets, ordered alloys and semimetals, every crystal of over 24 atoms, and those with Pr, Nd or a noble gas.", "properties": {"valence offset": {"bar": "missed, with a mean error in a change of 0.92 eV, against a bar of 0.35 and 1.76 for predicting no change", "least_change_taken_as_resolved": "0.95 eV"}, "conduction offset": {"bar": "missed, with a mean error in a change of 0.70 eV, against a bar of 0.35 and 1.42 for predicting no change", "least_change_taken_as_resolved": "0.95 eV"}}}, "known_limit": "Our DFT code often warns that a k-mesh, which is shifted off Γ, lacks the crystal's symmetry. For 107 bulk crystals with that warning, the HSE06 gaps were within 0.1 eV of VASP's. Its effect on the slabs is untested.", "warnings": ["Nothing tests how far the two crystals would react in time, or whether this interface could be grown. Other faces, endings or oxygen contents can give very different values."], "caution": "Some of these results are doubtful; see the notes after them.", "substrate": {"formula": "BaTe3", "space_group": "P-42_1m", "lattice_lengths_A": [7.971, 7.971, 4.426], "face": "(100)", "cells_in_the_ending": 1, "outer_planes_before_relaxing": "Te, BaTe at 1.6 Å", "on_the_relaxed_bare_face": "each element's outermost atom lies at a depth of 0.0 Å for Te and 2.0 Å for Ba", "hse06_gap_eV": 1.38, "r2scan_rvv10_gap_without_spin_orbit_coupling_eV": 1.07, "spin_orbit_coupling_included": true, "bare_ionisation_energy_eV": 5.68, "bare_electron_affinity_eV": 4.29}, "film": {"formula": "La2Hf2O7", "space_group": "Fd-3m", "lattice_lengths_A": [10.736, 10.736, 10.736], "face": "(110)", "cells_in_the_ending": 1, "outer_planes_before_relaxing": "O₂, LaHf at 0.3 Å, O₂ at 0.7 Å, La₂Hf₂O₆ at 2.2 Å (the cut goes through a plane of O₄, and leaves it partly filled, with O₂)", "on_the_relaxed_bare_face": "each element's outermost atom lies at a depth of 0.0 Å for O, 0.2 Å for La and 0.3 Å for Hf", "note": "The lattice lengths are the unstrained crystal's, and the bare levels the strained film's.", "hse06_gap_eV": 5.9, "r2scan_rvv10_gap_without_spin_orbit_coupling_eV": 4.76, "spin_orbit_coupling_included": true, "bare_ionisation_energy_eV": 6.74, "bare_electron_affinity_eV": 0.84}, "fit": "2 cells of La₂Hf₂O₇(110) on 5 of BaTe₃(100), with [1-10] along [010], in 176.4 Å² and 340 atoms; the film is strained by +5.0% and +3.1% in the plane and −2.5% along its normal", "values": {"valence_offset_eV": -2.46, "conduction_offset_eV": 2.06, "work_of_separation_J_per_m2": 0.49, "shortest_distance_across_A": 2.35, "interface_dipole_eV": -1.39, "alignment": "straddling (type I), with the lower conduction edge in BaTe₃ and the higher valence edge in BaTe₃"}, "standard_errors": {}, "definitions": {"valence_offset_eV": "The film's valence edge less the substrate's.", "conduction_offset_eV": "The film's conduction edge less the substrate's.", "work_of_separation_J_per_m2": "The energy to part the interface into two relaxed slabs, with the film still strained.", "shortest_distance_across_A": "The shortest distance between an atom of the substrate and one of the film.", "interface_dipole_eV": "How far joining raises the film's levels against the substrate's, from where a common vacuum level puts them."}, "search": ["the learned potential PET-MAD, with D3's dispersion, relaxed 32 placings, and has a work of separation of 0.49 J/m² for this one", "BaTe₃ ends, before relaxing and in one cell of its face, in Te, BaTe at 1.6 Å", "La₂Hf₂O₇ ends, before relaxing and in one cell of its face, in O₂, LaHf at 0.3 Å, O₂ at 0.7 Å, La₂Hf₂O₆ at 2.2 Å (the cut goes through a plane of O₄, and leaves it partly filled, with O₂)"], "other_endings": [], "bonding": "shortest distance across 2.35 Å (O–Ba, the film's atom first); contacts within 1.17 times their covalent radii and 0.7 Å of both atoms' shortest: O–Ba 1.7 per nm² at 2.35–2.78 Å, La–Te 2.3 per nm² at 3.12–3.79 Å", "structure": {"cell_A": [[0.0, 7.971, 0.0], [-22.132, 0.0, 0.0], [0.0, 0.0, 57.6]], "symbols": "Te Ba Te Te Te Ba Te Te Te Ba Te Te Te Ba Te Te Te Ba Te Te Te Ba Te Te Te Ba Te Te Te Ba Te Te Te Ba Te Te Te Ba Te Te Te Ba Te Te Te Ba Te Te Te Ba Te Te Te Ba Te Te Te Ba Te Te Te Ba Te Te Te Ba Te Te Te Ba Te Te Te Ba Te Te Te Ba Te Te Te Ba Te Te Te Ba Te Te Te Ba Te Te Te Ba Te Te Te Ba Te Te Te Ba Te Te Te Ba Te Te Te Ba Te Te Te Ba Te Te Te Ba Te Te O O La Hf O O La La Hf Hf O O O O O O O O O O La La Hf Hf O O O O La La Hf Hf O O O O O O O O O O La La Hf Hf O O O O La La Hf Hf O O O O O O O O O O La La Hf Hf O O O O La La Hf Hf O O O O O O O O O O La La Hf Hf O O O O La La Hf Hf O O O O O O O O La Hf O O O O La Hf O O La La Hf Hf O O O O O O O O O O La La Hf Hf O O O O La La Hf Hf O O O O O O O O O O La La Hf Hf O O O O La La Hf Hf O O O O O O O O O O La La Hf Hf O O O O La La Hf Hf O O O O O O O O O O La La Hf Hf O O O O La La Hf Hf O O O O O O O O La Hf O O", "substrate_atoms": 120, "positions_from_the_learned_potential_A": [[-15.53, 1.98, 6.95], [-17.7, 3.97, 8.95], [-13.77, 0.34, 8.38], [-15.45, 6.57, 10.01], [-15.48, 2.36, 11.07], [-17.71, 0.0, 12.62], [-17.17, 3.99, 12.62], [-15.51, 5.59, 14.22], [-15.48, 1.6, 15.01], [-17.71, 3.99, 16.61], [-13.82, 0.0, 16.61], [-15.48, 6.37, 18.21], [-15.51, 2.38, 18.99], [-17.71, 0.0, 20.59], [-17.17, 3.99, 20.59], [-15.51, 5.59, 22.19], [-15.48, 1.6, 22.98], [-17.71, 3.99, 24.58], [-13.82, 0.0, 24.58], [-15.48, 6.32, 26.1], [-15.46, 2.48, 27.01], [-17.71, 0.03, 28.21], [-17.11, 4.17, 28.58], [-15.07, 5.66, 29.94], [-11.1, 1.98, 6.95], [-13.28, 3.97, 8.95], [-9.35, 0.34, 8.38], [-11.03, 6.57, 10.01], [-11.06, 2.36, 11.07], [-13.28, 0.0, 12.62], [-12.74, 3.99, 12.62], [-11.08, 5.59, 14.22], [-11.05, 1.6, 15.01], [-13.28, 3.99, 16.61], [-9.39, 0.0, 16.61], [-11.05, 6.37, 18.21], [-11.08, 2.38, 18.99], [-13.28, 0.0, 20.59], [-12.74, 3.99, 20.59], [-11.08, 5.59, 22.19], [-11.05, 1.6, 22.98], [-13.28, 3.99, 24.58], [-9.39, 0.0, 24.58], [-11.01, 6.34, 26.16], [-11.12, 2.39, 26.92], [-13.21, 0.01, 28.2], [-12.82, 4.11, 28.59], [-11.33, 5.9, 30.28], [-6.67, 1.98, 6.95], [-8.85, 3.97, 8.95], [-4.92, 0.34, 8.38], [-6.6, 6.57, 10.01], [-6.63, 2.36, 11.07], [-8.85, 0.0, 12.62], [-8.32, 3.99, 12.62], [-6.66, 5.59, 14.22], [-6.62, 1.6, 15.01], [-8.85, 3.99, 16.61], [-4.96, 0.0, 16.61], [-6.62, 6.37, 18.21], [-6.66, 2.38, 18.99], [-8.85, 0.0, 20.59], [-8.32, 3.99, 20.59], [-6.66, 5.59, 22.19], [-6.62, 1.6, 22.98], [-8.85, 3.99, 24.58], [-4.96, 0.0, 24.58], [-6.65, 6.41, 26.17], [-6.62, 2.59, 27.04], [-8.69, 0.35, 28.58], [-8.62, 3.89, 28.56], [-7.19, 5.81, 29.97], [-2.25, 1.98, 6.95], [-4.42, 3.97, 8.95], [-0.5, 0.34, 8.38], [-2.17, 6.57, 10.01], [-2.2, 2.36, 11.07], [-4.43, 0.0, 12.62], [-3.89, 3.99, 12.62], [-2.23, 5.59, 14.22], [-2.2, 1.6, 15.01], [-4.43, 3.99, 16.61], [-0.54, 0.0, 16.61], [-2.2, 6.37, 18.21], [-2.23, 2.38, 18.99], [-4.43, 0.0, 20.59], [-3.89, 3.99, 20.59], [-2.23, 5.59, 22.19], [-2.2, 1.6, 22.98], [-4.43, 3.99, 24.58], [-0.54, 0.0, 24.58], [-2.18, 6.32, 26.21], [-2.27, 2.48, 27.36], [-4.54, 7.94, 28.53], [-3.84, 4.25, 28.94], [-2.16, 5.81, 30.62], [-19.95, 1.98, 6.95], [-22.13, 3.97, 8.95], [-18.2, 0.34, 8.38], [-19.88, 6.57, 10.01], [-19.91, 2.36, 11.07], [0.0, 0.0, 12.62], [-21.59, 3.99, 12.62], [-19.93, 5.59, 14.22], [-19.9, 1.6, 15.01], [0.0, 3.99, 16.61], [-18.24, 0.0, 16.61], [-19.9, 6.37, 18.21], [-19.93, 2.38, 18.99], [0.0, 0.0, 20.59], [-21.59, 3.99, 20.59], [-19.93, 5.59, 22.19], [-19.9, 1.6, 22.98], [0.0, 3.99, 24.58], [-18.24, 0.0, 24.58], [-19.93, 6.29, 26.13], [-20.08, 2.54, 27.31], [-22.11, 7.72, 28.46], [-21.61, 4.06, 29.23], [-19.75, 5.88, 30.36], [-7.41, 6.48, 50.63], [-7.65, 1.81, 50.65], [-6.04, 4.66, 50.41], [-6.38, 0.32, 50.31], [-15.91, 1.71, 50.07], [-15.86, 6.65, 50.09], [-8.94, 2.26, 48.73], [-9.05, 6.21, 48.6], [-14.77, 2.2, 48.5], [-14.7, 6.36, 48.45], [-7.43, 4.31, 48.67], [-10.16, 0.28, 48.5], [-13.93, 0.29, 48.39], [-15.36, 4.28, 48.69], [-7.07, 0.27, 48.52], [-10.51, 4.26, 48.62], [-4.93, 1.96, 46.99], [-13.1, 2.69, 47.32], [-13.09, 5.82, 47.3], [-4.92, 6.59, 46.99], [-11.79, 0.4, 46.97], [-6.34, 4.22, 46.69], [-6.35, 0.27, 46.64], [-11.66, 4.25, 46.91], [-7.6, 6.63, 46.4], [-10.35, 5.83, 46.41], [-10.41, 2.64, 46.38], [-7.59, 1.9, 46.41], [-14.53, 6.26, 44.9], [-14.52, 2.27, 44.9], [-8.99, 6.26, 44.91], [-8.99, 2.27, 44.9], [-13.18, 0.28, 44.9], [-4.8, 4.26, 44.9], [-8.13, 4.26, 44.9], [-9.85, 0.28, 44.91], [-12.65, 4.26, 44.9], [-5.33, 0.27, 44.9], [-10.39, 5.88, 43.39], [-7.6, 6.64, 43.39], [-7.6, 1.89, 43.39], [-10.38, 2.65, 43.39], [-6.23, 4.26, 43.05], [-11.76, 0.28, 43.05], [-11.76, 4.26, 43.05], [-6.22, 0.28, 43.06], [-13.13, 2.65, 42.72], [-4.85, 1.89, 42.72], [-4.85, 6.64, 42.72], [-13.14, 5.87, 42.72], [-8.99, 2.27, 41.2], [-8.99, 6.26, 41.2], [-14.53, 2.27, 41.2], [-14.53, 6.26, 41.2], [-7.65, 4.26, 41.2], [-10.33, 0.28, 41.2], [-13.66, 0.28, 41.2], [-15.39, 4.26, 41.21], [-7.12, 0.28, 41.2], [-10.86, 4.26, 41.2], [-15.92, 1.89, 39.69], [-13.13, 2.65, 39.69], [-13.13, 5.87, 39.69], [-15.92, 6.64, 39.69], [-11.76, 0.28, 39.35], [-6.23, 4.26, 39.35], [-6.23, 0.28, 39.35], [-11.76, 4.26, 39.35], [-7.6, 6.63, 39.02], [-10.39, 5.87, 39.02], [-10.38, 2.65, 39.02], [-7.6, 1.89, 39.02], [-14.26, 6.06, 37.49], [-14.66, 2.1, 37.6], [-9.04, 6.29, 37.54], [-9.02, 2.25, 37.52], [-13.16, 0.24, 37.47], [-15.8, 4.19, 37.55], [-8.11, 4.27, 37.51], [-9.78, 0.28, 37.6], [-12.53, 4.33, 37.43], [-5.42, 0.39, 37.48], [-10.33, 5.92, 35.96], [-7.6, 6.64, 36.02], [-7.63, 1.86, 35.95], [-10.4, 2.64, 36.04], [-6.32, 4.43, 35.76], [-11.82, 0.41, 35.38], [-11.61, 4.29, 35.47], [-6.35, 0.26, 35.65], [-12.99, 2.73, 35.02], [-15.99, 1.92, 35.31], [-15.94, 6.58, 35.53], [-13.06, 5.85, 35.16], [-8.89, 2.32, 33.82], [-9.08, 6.22, 33.85], [-14.64, 2.25, 33.95], [-14.74, 6.38, 34.0], [-7.4, 4.47, 33.81], [-10.17, 0.32, 33.87], [-13.89, 0.32, 34.01], [-15.31, 4.31, 33.82], [-7.13, 0.12, 33.74], [-10.43, 4.26, 33.82], [-15.68, 2.02, 32.22], [-16.06, 6.89, 32.62], [-5.81, 4.04, 32.08], [-6.04, 0.59, 32.05], [-6.36, 0.41, 30.14], [-7.26, 2.27, 32.12], [-18.47, 6.48, 50.63], [-18.71, 1.81, 50.65], [-17.1, 4.66, 50.41], [-17.45, 0.32, 50.31], [-4.84, 1.71, 50.07], [-4.8, 6.65, 50.09], [-20.0, 2.26, 48.73], [-20.11, 6.21, 48.6], [-3.71, 2.2, 48.5], [-3.64, 6.36, 48.45], [-18.5, 4.31, 48.67], [-21.23, 0.28, 48.5], [-2.87, 0.29, 48.39], [-4.3, 4.28, 48.69], [-18.13, 0.27, 48.52], [-21.58, 4.26, 48.62], [-16.0, 1.96, 46.99], [-2.03, 2.69, 47.32], [-2.03, 5.82, 47.3], [-15.98, 6.59, 46.99], [-0.72, 0.4, 46.97], [-17.41, 4.22, 46.69], [-17.41, 0.27, 46.64], [-0.59, 4.25, 46.91], [-18.66, 6.63, 46.4], [-21.42, 5.83, 46.41], [-21.48, 2.64, 46.38], [-18.66, 1.9, 46.41], [-3.46, 6.26, 44.9], [-3.46, 2.27, 44.9], [-20.06, 6.26, 44.91], [-20.06, 2.27, 44.9], [-2.12, 0.28, 44.9], [-15.87, 4.26, 44.9], [-19.2, 4.26, 44.9], [-20.92, 0.28, 44.91], [-1.59, 4.26, 44.9], [-16.4, 0.27, 44.9], [-21.45, 5.88, 43.39], [-18.66, 6.64, 43.39], [-18.67, 1.89, 43.39], [-21.45, 2.65, 43.39], [-17.29, 4.26, 43.05], [-0.69, 0.28, 43.05], [-0.69, 4.26, 43.05], [-17.29, 0.28, 43.06], [-2.06, 2.65, 42.72], [-15.92, 1.89, 42.72], [-15.92, 6.64, 42.72], [-2.07, 5.87, 42.72], [-20.06, 2.27, 41.2], [-20.06, 6.26, 41.2], [-3.46, 2.27, 41.2], [-3.46, 6.26, 41.2], [-18.72, 4.26, 41.2], [-21.4, 0.28, 41.2], [-2.6, 0.28, 41.2], [-4.32, 4.26, 41.21], [-18.19, 0.28, 41.2], [-21.93, 4.26, 41.2], [-4.85, 1.89, 39.69], [-2.07, 2.65, 39.69], [-2.07, 5.87, 39.69], [-4.85, 6.64, 39.69], [-0.69, 0.28, 39.35], [-17.29, 4.26, 39.35], [-17.29, 0.28, 39.35], [-0.69, 4.26, 39.35], [-18.66, 6.63, 39.02], [-21.45, 5.87, 39.02], [-21.45, 2.65, 39.02], [-18.67, 1.89, 39.02], [-3.22, 6.07, 37.48], [-3.59, 2.11, 37.61], [-20.1, 6.3, 37.55], [-20.09, 2.26, 37.51], [-2.1, 0.24, 37.48], [-4.74, 4.2, 37.54], [-19.18, 4.28, 37.52], [-20.86, 0.29, 37.58], [-1.48, 4.34, 37.44], [-16.49, 0.43, 37.49], [-21.44, 5.94, 35.99], [-18.67, 6.66, 36.05], [-18.7, 1.9, 35.96], [-21.45, 2.69, 36.02], [-17.39, 4.41, 35.77], [-0.73, 0.37, 35.42], [-0.57, 4.3, 35.49], [-17.45, 0.3, 35.69], [-1.92, 2.69, 35.1], [-4.9, 1.9, 35.33], [-4.86, 6.59, 35.42], [-2.01, 5.85, 35.15], [-20.05, 2.4, 33.77], [-20.15, 6.28, 33.9], [-3.52, 2.21, 34.0], [-3.63, 6.35, 33.89], [-18.53, 4.5, 33.85], [-21.27, 0.37, 33.87], [-2.8, 0.29, 33.99], [-4.18, 4.27, 33.83], [-18.27, 0.15, 33.8], [-21.55, 4.32, 33.81], [-4.55, 1.93, 32.26], [-4.99, 6.79, 32.48], [-17.03, 4.13, 32.04], [-17.19, 0.6, 32.16], [-17.9, 7.87, 30.54], [-18.38, 2.32, 32.12]], "relaxed_positions_A": [[-15.53, 1.98, 6.95], [-17.7, 3.97, 8.95], [-13.77, 0.34, 8.38], [-15.45, 6.57, 10.01], [-15.48, 2.36, 11.07], [-17.71, 0.0, 12.62], [-17.17, 3.99, 12.62], [-15.51, 5.59, 14.22], [-15.48, 1.6, 15.01], [-17.71, 3.99, 16.61], [-13.82, 0.0, 16.61], [-15.48, 6.37, 18.21], [-15.51, 2.38, 18.99], [-17.71, 0.0, 20.59], [-17.17, 3.99, 20.59], [-15.51, 5.59, 22.19], [-15.48, 1.6, 22.98], [-17.71, 3.99, 24.58], [-13.82, 0.0, 24.58], [-15.48, 6.33, 26.09], [-15.49, 2.4, 26.98], [-17.73, -0.01, 28.25], [-17.13, 4.1, 28.51], [-15.22, 5.66, 29.9], [-11.1, 1.98, 6.95], [-13.28, 3.97, 8.95], [-9.35, 0.34, 8.38], [-11.03, 6.57, 10.01], [-11.06, 2.36, 11.07], [-13.28, 0.0, 12.62], [-12.74, 3.99, 12.62], [-11.08, 5.59, 14.22], [-11.05, 1.6, 15.01], [-13.28, 3.99, 16.61], [-9.39, 0.0, 16.61], [-11.05, 6.37, 18.21], [-11.08, 2.38, 18.99], [-13.28, 0.0, 20.59], [-12.74, 3.99, 20.59], [-11.08, 5.59, 22.19], [-11.05, 1.6, 22.98], [-13.28, 3.99, 24.58], [-9.39, 0.0, 24.58], [-11.01, 6.34, 26.13], [-11.18, 2.36, 26.93], [-13.19, -0.11, 28.22], [-12.87, 4.04, 28.57], [-11.05, 5.59, 30.09], [-6.67, 1.98, 6.95], [-8.85, 3.97, 8.95], [-4.92, 0.34, 8.38], [-6.6, 6.57, 10.01], [-6.63, 2.36, 11.07], [-8.85, 0.0, 12.62], [-8.32, 3.99, 12.62], [-6.66, 5.59, 14.22], [-6.62, 1.6, 15.01], [-8.85, 3.99, 16.61], [-4.96, 0.0, 16.61], [-6.62, 6.37, 18.21], [-6.66, 2.38, 18.99], [-8.85, 0.0, 20.59], [-8.32, 3.99, 20.59], [-6.66, 5.59, 22.19], [-6.62, 1.6, 22.98], [-8.85, 3.99, 24.58], [-4.96, 0.0, 24.58], [-6.65, 6.44, 26.16], [-6.55, 2.65, 27.06], [-8.61, 0.42, 28.56], [-8.7, 3.96, 28.51], [-7.22, 5.81, 29.94], [-2.25, 1.98, 6.95], [-4.42, 3.97, 8.95], [-0.5, 0.34, 8.38], [-2.17, 6.57, 10.01], [-2.2, 2.36, 11.07], [-4.43, 0.0, 12.62], [-3.89, 3.99, 12.62], [-2.23, 5.59, 14.22], [-2.2, 1.6, 15.01], [-4.43, 3.99, 16.61], [-0.54, 0.0, 16.61], [-2.2, 6.37, 18.21], [-2.23, 2.38, 18.99], [-4.43, 0.0, 20.59], [-3.89, 3.99, 20.59], [-2.23, 5.59, 22.19], [-2.2, 1.6, 22.98], [-4.43, 3.99, 24.58], [-0.54, 0.0, 24.58], [-2.18, 6.35, 26.19], [-2.26, 2.49, 27.33], [-4.54, 7.94, 28.54], [-3.87, 4.23, 28.88], [-2.16, 5.74, 30.57], [-19.95, 1.98, 6.95], [-22.13, 3.97, 8.95], [-18.2, 0.34, 8.38], [-19.88, 6.57, 10.01], [-19.91, 2.36, 11.07], [0.0, 0.0, 12.62], [-21.59, 3.99, 12.62], [-19.93, 5.59, 14.22], [-19.9, 1.6, 15.01], [0.0, 3.99, 16.61], [-18.24, 0.0, 16.61], [-19.9, 6.37, 18.21], [-19.93, 2.38, 18.99], [0.0, 0.0, 20.59], [-21.59, 3.99, 20.59], [-19.93, 5.59, 22.19], [-19.9, 1.6, 22.98], [0.0, 3.99, 24.58], [-18.24, 0.0, 24.58], [-19.94, 6.32, 26.11], [-20.07, 2.54, 27.26], [-22.1, 7.78, 28.46], [-21.61, 4.1, 29.13], [-19.74, 5.88, 30.32], [-7.43, 6.49, 50.69], [-7.67, 1.82, 50.71], [-6.06, 4.67, 50.48], [-6.4, 0.33, 50.38], [-15.93, 1.72, 50.13], [-15.89, 6.66, 50.15], [-8.96, 2.27, 48.79], [-9.07, 6.22, 48.66], [-14.79, 2.21, 48.56], [-14.72, 6.38, 48.51], [-7.45, 4.32, 48.73], [-10.18, 0.29, 48.56], [-13.95, 0.31, 48.45], [-15.38, 4.29, 48.75], [-7.09, 0.28, 48.58], [-10.53, 4.27, 48.68], [-4.95, 1.98, 47.05], [-13.12, 2.7, 47.38], [-13.11, 5.83, 47.36], [-4.94, 6.6, 47.05], [-11.81, 0.41, 47.03], [-6.36, 4.24, 46.75], [-6.37, 0.28, 46.7], [-11.68, 4.26, 46.97], [-7.62, 6.64, 46.46], [-10.37, 5.85, 46.47], [-10.43, 2.66, 46.44], [-7.61, 1.92, 46.47], [-14.55, 6.27, 44.96], [-14.54, 2.28, 44.96], [-9.01, 6.27, 44.97], [-9.01, 2.28, 44.96], [-13.21, 0.29, 44.96], [-4.82, 4.28, 44.96], [-8.15, 4.27, 44.96], [-9.88, 0.29, 44.97], [-12.67, 4.27, 44.96], [-5.35, 0.29, 44.96], [-10.41, 5.89, 43.45], [-7.62, 6.65, 43.45], [-7.62, 1.9, 43.45], [-10.4, 2.66, 43.45], [-6.25, 4.27, 43.11], [-11.78, 0.29, 43.11], [-11.78, 4.28, 43.11], [-6.25, 0.29, 43.12], [-13.15, 2.66, 42.78], [-4.87, 1.9, 42.78], [-4.87, 6.65, 42.78], [-13.16, 5.88, 42.78], [-9.01, 2.28, 41.26], [-9.01, 6.27, 41.26], [-14.55, 2.28, 41.26], [-14.55, 6.27, 41.26], [-7.67, 4.27, 41.26], [-10.35, 0.29, 41.26], [-13.68, 0.29, 41.26], [-15.41, 4.28, 41.27], [-7.14, 0.29, 41.26], [-10.89, 4.27, 41.26], [-15.94, 1.9, 39.75], [-13.15, 2.66, 39.75], [-13.15, 5.89, 39.75], [-15.94, 6.65, 39.75], [-11.78, 0.29, 39.41], [-6.25, 4.28, 39.41], [-6.25, 0.29, 39.41], [-11.78, 4.27, 39.41], [-7.62, 6.65, 39.08], [-10.41, 5.89, 39.08], [-10.4, 2.67, 39.08], [-7.62, 1.9, 39.08], [-14.32, 6.1, 37.57], [-14.64, 2.16, 37.65], [-9.06, 6.3, 37.6], [-9.05, 2.26, 37.57], [-13.18, 0.27, 37.53], [-15.82, 4.22, 37.61], [-8.14, 4.28, 37.56], [-9.8, 0.3, 37.65], [-12.57, 4.33, 37.5], [-5.43, 0.38, 37.54], [-10.38, 5.94, 36.04], [-7.64, 6.66, 36.08], [-7.66, 1.88, 35.99], [-10.44, 2.66, 36.1], [-6.33, 4.39, 35.8], [-11.84, 0.41, 35.44], [-11.65, 4.3, 35.54], [-6.38, 0.28, 35.71], [-13.05, 2.74, 35.11], [-16.03, 1.93, 35.38], [-15.98, 6.6, 35.58], [-13.1, 5.86, 35.21], [-8.93, 2.35, 33.86], [-9.06, 6.26, 33.99], [-14.68, 2.26, 34.02], [-14.77, 6.38, 34.07], [-7.42, 4.47, 33.84], [-10.19, 0.35, 33.92], [-13.93, 0.33, 34.1], [-15.36, 4.32, 33.89], [-7.12, 0.12, 33.8], [-10.45, 4.29, 33.9], [-15.69, 2.01, 32.28], [-16.04, 6.88, 32.64], [-5.84, 4.04, 32.11], [-6.05, 0.59, 32.08], [-6.34, 0.45, 30.16], [-7.29, 2.26, 32.16], [-18.49, 6.49, 50.69], [-18.73, 1.82, 50.71], [-17.12, 4.67, 50.48], [-17.47, 0.33, 50.38], [-4.86, 1.72, 50.13], [-4.82, 6.66, 50.15], [-20.03, 2.27, 48.79], [-20.14, 6.22, 48.66], [-3.73, 2.21, 48.56], [-3.66, 6.38, 48.51], [-18.52, 4.32, 48.73], [-21.25, 0.29, 48.56], [-2.89, 0.31, 48.45], [-4.32, 4.29, 48.75], [-18.15, 0.28, 48.58], [-21.6, 4.27, 48.68], [-16.02, 1.98, 47.05], [-2.06, 2.7, 47.38], [-2.05, 5.83, 47.36], [-16.0, 6.6, 47.05], [-0.74, 0.41, 47.03], [-17.43, 4.24, 46.75], [-17.43, 0.28, 46.7], [-0.61, 4.26, 46.97], [-18.68, 6.64, 46.46], [-21.44, 5.85, 46.47], [-21.5, 2.66, 46.44], [-18.68, 1.92, 46.47], [-3.48, 6.27, 44.96], [-3.48, 2.28, 44.96], [-20.08, 6.27, 44.97], [-20.08, 2.28, 44.96], [-2.14, 0.29, 44.96], [-15.89, 4.28, 44.96], [-19.22, 4.27, 44.96], [-20.94, 0.29, 44.97], [-1.61, 4.27, 44.96], [-16.42, 0.29, 44.96], [-21.47, 5.89, 43.45], [-18.68, 6.65, 43.45], [-18.69, 1.9, 43.45], [-21.47, 2.66, 43.45], [-17.31, 4.27, 43.11], [-0.71, 0.29, 43.11], [-0.71, 4.28, 43.11], [-17.31, 0.29, 43.12], [-2.09, 2.66, 42.78], [-15.94, 1.9, 42.78], [-15.94, 6.65, 42.78], [-2.09, 5.88, 42.78], [-20.08, 2.28, 41.26], [-20.08, 6.27, 41.26], [-3.48, 2.28, 41.26], [-3.48, 6.27, 41.26], [-18.74, 4.27, 41.26], [-21.42, 0.29, 41.26], [-2.62, 0.29, 41.26], [-4.34, 4.28, 41.27], [-18.21, 0.29, 41.26], [-21.95, 4.27, 41.26], [-4.87, 1.9, 39.75], [-2.09, 2.66, 39.75], [-2.09, 5.89, 39.75], [-4.87, 6.65, 39.75], [-0.71, 0.29, 39.41], [-17.31, 4.28, 39.41], [-17.31, 0.29, 39.41], [-0.71, 4.27, 39.41], [-18.68, 6.65, 39.08], [-21.47, 5.89, 39.08], [-21.47, 2.67, 39.08], [-18.69, 1.9, 39.08], [-3.28, 6.11, 37.54], [-3.56, 2.16, 37.66], [-20.12, 6.31, 37.6], [-20.12, 2.28, 37.57], [-2.13, 0.26, 37.54], [-4.76, 4.23, 37.6], [-19.21, 4.29, 37.57], [-20.88, 0.3, 37.64], [-1.53, 4.34, 37.51], [-16.49, 0.43, 37.55], [-21.47, 5.94, 36.05], [-18.71, 6.68, 36.1], [-18.73, 1.9, 36.02], [-21.49, 2.69, 36.1], [-17.41, 4.39, 35.81], [-0.77, 0.37, 35.48], [-0.6, 4.31, 35.55], [-17.47, 0.3, 35.76], [-1.98, 2.7, 35.2], [-4.94, 1.92, 35.4], [-4.91, 6.59, 35.48], [-2.05, 5.85, 35.2], [-20.06, 2.38, 33.85], [-20.17, 6.28, 33.97], [-3.57, 2.23, 34.06], [-3.68, 6.36, 33.96], [-18.56, 4.5, 33.89], [-21.3, 0.37, 33.94], [-2.85, 0.3, 34.06], [-4.23, 4.27, 33.88], [-18.26, 0.14, 33.86], [-21.59, 4.31, 33.88], [-4.57, 1.93, 32.3], [-4.99, 6.79, 32.5], [-17.06, 4.12, 32.1], [-17.2, 0.59, 32.2], [-17.91, 7.89, 30.59], [-18.4, 2.31, 32.19]], "largest_force_eV_per_A": 0.042}, "notes_on_the_results": {"warnings": ["In the slab of La₂Hf₂O₇, the elements' potentials have shifted from the bulk's by amounts that differ by 0.43 eV, and their mean places its edges.", "La₂Hf₂O₇'s bare levels, and so the dipole, are those of its partly filled plane, and may be far from a real surface's. So may the line-up, where the crystals hardly bond.", "The joined cell has rearranged, moving an atom of O in La₂Hf₂O₇ by 2.7 Å, and another search could end elsewhere."]}, "run_times": ["structure search with the learned potential PET-MAD and D3 (340 atoms): 1,687 s on 16 vCPUs (AMD EPYC).", "r²SCAN+rVV10 potentials and edges of a bulk crystal in our DFT code, 2 runs (8 to 22 atoms): 6 to 9 s each on 16 vCPUs (AMD EPYC).", "HSE06 band edges of a bulk crystal in our DFT code (8 atoms): 32 s on 16 vCPUs (Intel Xeon).", "HSE06 band edges of a bulk crystal in our DFT code (22 atoms): 20 s on 60 vCPUs (AMD EPYC).", "r²SCAN+rVV10 relaxation of a slab in our DFT code (340 atoms): 2,942 s on 60 vCPUs (Intel Xeon).", "r²SCAN+rVV10 single point of a slab in our DFT code (340 atoms): 1,236 s on 60 vCPUs (Intel Xeon).", "r²SCAN+rVV10 relaxation of a slab in our DFT code, 2 runs (120 to 220 atoms): 651 to 1,183 s each on 16 vCPUs (Intel Xeon).", "r²SCAN+rVV10 single point of a slab in our DFT code, 2 runs (120 to 220 atoms): 502 to 648 s each on 16 vCPUs (Intel Xeon)."]}